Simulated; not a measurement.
{"formula": "Ba4Au9In13", "space_group": "P-6m2", "property": "orbital make-up of the electronic states", "method": {"name": "r²SCAN, with Löwdin's projections of the states", "program": "our DFT code", "known_error": "In our tests on 61 crystals, our DFT code and VASP agreed within 0.05 eV on a centre and 1 point on a share nine times in ten, but another choice of orbitals often changes a share by 10 to 60% of itself, and typically moves a centre by 0.1 eV, or by 0.3 for an early metal's d and 0.7 for a metal's p."}, "notes": ["Our DFT code projects the states on free atoms' orbitals, made orthogonal by Löwdin's method, and our own script averages over energy, so counts and shares are approximate.", "A shell's centre is the mean energy of the middle 80% of its filled states, over all its element's atoms, and its marks are the means around their 10% and 90% points. Its count includes its share of the bonds, so a formally empty shell has one too.", "Energies are from the Fermi level, and states are counted down to −12 eV, or −17 for Ba 5p, In 5s and In 5p. A shell may have gaps between its marks, so its centre is a mean and needn't be a level. Weight in a distant band can pull a mark far out, and the centre too.", "Densities of states are of both spins, and are converged to about 5%, except beside narrow peaks and in dips. Those at the Fermi level are averaged over about 0.1 eV, so beside a steep edge they take in its tail.", "The rest of the states lies in shells that aren't named, such as most elements' outer s, or in no orbital, as between the atoms. Most metals' empty p shells aren't projected on, so their neighbours' counts and shares take in part of that weight.", "The empty d shell of Ba is projected on for the shares, and not for the counts.", "The d shell of Ba is wide enough to take in part of the neighbours' states, so its weight at the Fermi level can be too high.", "These states are calculated without spin–orbit coupling, which would split Au 5d, Ba 5p and In 5p."], "values": {"filled_shells": {"Ba 5p": {"electrons_per_atom": 6.0, "centre_eV": -13.78, "lower_mark_eV": -13.9, "upper_mark_eV": -13.3}, "Au 5d": {"electrons_per_atom": 9.6, "centre_eV": -4.84, "lower_mark_eV": -5.7, "upper_mark_eV": -3.8}, "In 5s": {"electrons_per_atom": 1.3, "centre_eV": -5.39, "lower_mark_eV": -8.5, "upper_mark_eV": -1.4}, "In 5p": {"electrons_per_atom": 2.3, "centre_eV": -3.12, "lower_mark_eV": -7.5, "upper_mark_eV": -0.4}}, "states_at_the_fermi_level_per_eV_per_atom": 0.41, "mean_states_per_eV_per_atom_in_ranges_from_the_fermi_level": {"−1.5 to 0 eV": 0.42, "−0.3 to 0 eV": 0.44, "0 to 0.3 eV": 0.38, "0 to 1.5 eV": 0.33}, "shares_at_the_fermi_level_percent": {"In 5p": 54, "Ba 5d": 19, "In 5s": 10, "Au 5d": 7, "the rest": 10}, "states_at_the_fermi_level_per_eV_per_atom_of_its_element": {"Ba 5d": 0.5, "Au 5d": 0.087, "In 5s": 0.078, "In 5p": 0.44}}, "structure": {"cell": {"a": 12.802, "c": 4.613}, "sites": [["Ba", "1a", 0, 0, 0], ["Ba", "3k", 0.4627, 0.5373, 0.5], ["Au", "3j", 0.2099, 0.7901, 0], ["Au", "3j", 0.5831, 0.4169, 0], ["Au", "3k", 0.8764, 0.1236, 0.5], ["In", "1c", "1/3", "2/3", 0], ["In", "3k", 0.1329, 0.8671, 0.5], ["In", "3k", 0.7484, 0.2516, 0.5], ["In", "6l", 0.3251, 0.0431, 0]], "relaxed_in": "r²SCAN", "starting_structure": "a guess, made by putting other elements into another crystal's structure, and relaxing or resizing it with learned potentials"}, "ground_state": {"method": "r²SCAN", "program": "our DFT code", "energy_above_hull_meV_per_atom": 0, "magnetic_order": "none"}, "notes_on_the_results": {"notes": ["Within 1.5 eV of the Fermi level the density of states, per eV and atom and averaged over about 0.1 eV, is highest (0.47) at −0.30 eV. Within 1.5 eV of the Fermi level it is lowest (0.24) at +1.45 eV."]}, "run_times": {"this_property": ["Our DFT code, r²SCAN single point with density of states, 2 runs (26 atoms, 128 k-points, 504-point k-mesh for the density of states): 5.1 to 5.2 min each on 16 vCPUs (Intel Xeon).", "Of these, the runs added for the analysis of the shells (methods run: r²SCAN) used 81 vCPU-minutes.", "Of these, the runs added for the analysis of the Fermi level (methods run: r²SCAN) used 83 vCPU-minutes.", "A calculation may also rest on runs that weren't added for it."]}}